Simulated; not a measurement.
{"material": "F-43m ErAuSn(110) on P-4m2 AlInAs₂(112) [zincblende (110)]", "family": "junctions of semiconductors and insulators", "design": {"substrate": "AlInAs2", "film": "ErAuSn", "fit": 1}, "method": "One abrupt interface between two stoichiometric slabs in vacuum, at 0 K, with the film strained to the substrate. Indices are on the axes of each space group's standard setting. Each crystal was relaxed beforehand in r²SCAN+rVV10 in VASP. The learned potential PET-MAD ranked its faces and endings, and with D3 chose the arrangement, and but for magnetic metals and some other magnets set the film's thinning and inner displacements and each slab's far face, which DFT holds as they are. r²SCAN+rVV10 in our DFT code (PAW, 480 eV, dipole correction) relaxed up to 6 Å on each side of the interface, and the same atoms of each slab alone, for up to three pairs of endings. The values are those of the pair with the highest work of separation less the cost of its two cuts, which is the potential's less what the bare slabs gain in DFT. Band edges are those of the unstrained bulk crystals in HSE06, plus any spin–orbit shift from r²SCAN in VASP, lined up by the atoms' potentials in each slab's middle, and followed to the interface along any field there.", "check_against_measurements": {"summary": "The valence offsets were compared with published measurements on 103 pairs, whatever face was measured, and the conduction offsets on 40, many of them derived from measured gaps. They were 0.91 and 0.93 eV off (root mean square). Half of the valence offsets were within 0.38 eV, but 19 missed by over 1 eV, and the worst by 3.9 eV. Sorted afterwards, those with a face that is said to be made neutral by a partly filled plane, or with a warning of a field, did no better than predicting no change, and those with a gap of over 6 eV were about 1.2 eV off. The work and the dipole are unchecked. About a fifth of the library was added after this comparison: most of its magnets, ordered alloys and semimetals, every crystal of over 24 atoms, and those with Pr, Nd or a noble gas.", "properties": {"valence offset": {"bar": "missed, with a mean error in a change of 0.92 eV, against a bar of 0.35 and 1.76 for predicting no change", "least_change_taken_as_resolved": "0.95 eV"}, "conduction offset": {"bar": "missed, with a mean error in a change of 0.70 eV, against a bar of 0.35 and 1.42 for predicting no change", "least_change_taken_as_resolved": "0.95 eV"}}}, "known_limit": "Where our DFT code holds a lanthanide's 4f shell in the core, it uses pslibrary's PAW files with an added f projector. That projector was set by agreement with VASP, so a repeat in VASP isn't wholly independent.", "warnings": ["The 4f electrons of Er are held in the core, as for a trivalent atom, by pslibrary's PAW files with an added f projector that was set by agreement with VASP.", "AlInAs₂ is a small ordered cell, which stands for a crystal whose mixed atoms are usually disordered. Its gap and band edges may differ from a random one's by a few tenths of an eV.", "Nothing tests how far the two crystals would react in time, or whether this interface could be grown. Other faces, endings or oxygen contents can give very different values."], "caution": "Some of these results are doubtful; see the notes after them.", "substrate": {"formula": "AlInAs2", "space_group": "P-4m2", "lattice_lengths_A": [4.14, 4.14, 5.898], "face": "(112)", "cells_in_the_ending": 1, "outer_planes_before_relaxing": "AlInAs₂, AlInAs₂ at 2.2 Å", "on_the_relaxed_bare_face": "each element's outermost atom lies at a depth of 0.0 Å for As, 0.7 Å for In and 0.8 Å for Al", "hse06_gap_eV": 1.4, "r2scan_rvv10_gap_without_spin_orbit_coupling_eV": 1.22, "spin_orbit_coupling_included": true, "bare_ionisation_energy_eV": 5.35, "bare_electron_affinity_eV": 3.95}, "film": {"formula": "ErAuSn", "space_group": "F-43m", "lattice_lengths_A": [6.618, 6.618, 6.618], "face": "(110)", "cells_in_the_ending": 1, "outer_planes_before_relaxing": "ErAuSn, ErAuSn at 2.3 Å", "on_the_relaxed_bare_face": "each element's outermost atom lies at a depth of 0.0 Å for Sn, 0.2 Å for Er and 0.3 Å for Au", "note": "The lattice lengths are the unstrained crystal's, and the bare levels the strained film's.", "hse06_gap_eV": 0.03, "r2scan_rvv10_gap_without_spin_orbit_coupling_eV": 0.1, "spin_orbit_coupling_included": true, "bare_ionisation_energy_eV": 3.99, "bare_electron_affinity_eV": 3.96}, "fit": "3 cells of ErAuSn(110) on 2 of AlInAs₂(112), with [1-1-2] along [11-1], in 97.3 Å² and 178 atoms; the film is strained by +2.5% and +2.1% in the plane and −2.0% along its normal", "values": {"valence_offset_eV": 0.91, "conduction_offset_eV": -0.46, "work_of_separation_J_per_m2": 1.48, "shortest_distance_across_A": 2.55, "interface_dipole_eV": -0.45, "alignment": "straddling (type I), with the lower conduction edge in ErAuSn and the higher valence edge in ErAuSn"}, "standard_errors": {}, "definitions": {"valence_offset_eV": "The film's valence edge less the substrate's.", "conduction_offset_eV": "The film's conduction edge less the substrate's.", "work_of_separation_J_per_m2": "The energy to part the interface into two relaxed slabs, with the film still strained.", "shortest_distance_across_A": "The shortest distance between an atom of the substrate and one of the film.", "interface_dipole_eV": "How far joining raises the film's levels against the substrate's, from where a common vacuum level puts them."}, "search": ["the learned potential PET-MAD, with D3's dispersion, relaxed 32 placings, and has a work of separation of 1.41 J/m² for this one", "AlInAs₂ ends, before relaxing and in one cell of its face, in AlInAs₂, AlInAs₂ at 2.2 Å", "ErAuSn ends, before relaxing and in one cell of its face, in ErAuSn, ErAuSn at 2.3 Å", "AlInAs₂'s indices are on its ordered cell's axes, and its (112) is the (110) face of its parent zincblende", "the potential has no spin, and was given Y in place of Er"], "other_endings": [], "bonding": "shortest distance across 2.55 Å (Au–Al, the film's atom first); contacts within 1.17 times their covalent radii and 0.7 Å of both atoms' shortest: Au–Al 1.0 per nm² at 2.55 Å, Au–As 2.1 per nm² at 2.68–2.78 Å, Sn–As 1.0 per nm² at 2.75 Å, Au–In 1.0 per nm² at 2.77 Å, Er–As 4.1 per nm² at 2.82–3.07 Å, Sn–Al 1.0 per nm² at 2.83 Å, Sn–In 2.1 per nm² at 2.96–3.05 Å, Er–Al 2.1 per nm² at 3.09–3.16 Å, Er–In 1.0 per nm² at 3.16 Å", "structure": {"cell_A": [[0.0, 8.311, 0.0], [-11.709, 0.0, 0.0], [0.0, 0.0, 57.6]], "symbols": "As In Al As As In Al As As In Al As As In Al As As In Al As As In Al As As In Al As As In Al As As In Al As As In Al As As In Al As As In Al As As In Al As As In Al As As In Al As As In Al As As In Al As As In Al As As In Al As As In Al As As In Al As As In Al As Er Au Sn Er Au Sn Er Au Sn Er Au Sn Er Au Sn Er Au Sn Er Au Sn Er Au Sn Er Au Sn Er Au Sn Er Au Sn Er Au Sn Er Au Sn Er Au Sn Er Au Sn Er Au Sn Er Au Sn Er Au Sn Er Au Sn Er Au Sn Er Au Sn Er Au Sn Er Au Sn Er Au Sn Er Au Sn Er Au Sn Er Au Sn Er Au Sn Er Au Sn Er Au Sn", "substrate_atoms": 88, "positions_from_the_learned_potential_A": [[-1.55, 1.82, 6.65], [-6.28, 4.05, 7.41], [-0.43, 8.14, 7.46], [-1.75, 6.2, 6.82], [-4.4, 8.08, 8.97], [-2.91, 1.93, 8.93], [-2.93, 6.1, 8.98], [-4.37, 4.1, 9.17], [-1.48, 6.02, 11.02], [-5.88, 8.2, 11.15], [-5.87, 4.03, 11.15], [-1.5, 2.05, 11.18], [-4.39, 3.96, 13.11], [-2.93, 6.12, 13.2], [-2.93, 1.97, 13.2], [-4.39, 8.29, 13.29], [-1.46, 1.9, 15.19], [-0.0, 4.06, 15.28], [-5.85, 8.22, 15.28], [-1.46, 6.23, 15.37], [-4.39, 8.14, 17.26], [-2.93, 2.0, 17.35], [-2.93, 6.16, 17.35], [-4.39, 4.17, 17.44], [-1.46, 6.08, 19.34], [-5.85, 8.25, 19.43], [-0.0, 4.09, 19.43], [-1.46, 2.11, 19.52], [-4.39, 4.02, 21.42], [-2.93, 6.19, 21.51], [-2.93, 2.03, 21.51], [-4.39, 0.04, 21.6], [-1.41, 1.96, 23.49], [-5.92, 4.03, 23.52], [-5.87, 0.02, 23.55], [-1.49, 6.28, 23.69], [-4.39, 8.26, 25.51], [-2.78, 2.04, 25.71], [-3.14, 6.14, 25.54], [-4.45, 4.07, 25.66], [-2.1, 5.89, 27.68], [-5.52, 0.21, 27.84], [-5.75, 3.99, 27.74], [-0.92, 2.18, 27.63], [-7.4, 1.82, 6.65], [-0.42, 4.05, 7.41], [-6.29, 8.14, 7.46], [-7.6, 6.2, 6.82], [-10.25, 8.08, 8.97], [-8.76, 1.93, 8.93], [-8.78, 6.1, 8.98], [-10.23, 4.1, 9.17], [-7.33, 6.02, 11.02], [-0.02, 8.2, 11.15], [-0.01, 4.03, 11.15], [-7.36, 2.05, 11.18], [-10.25, 3.96, 13.11], [-8.78, 6.12, 13.2], [-8.78, 1.97, 13.2], [-10.25, 8.29, 13.29], [-7.32, 1.9, 15.19], [-5.85, 4.06, 15.28], [0.0, 8.22, 15.28], [-7.32, 6.23, 15.37], [-10.25, 8.14, 17.26], [-8.78, 2.0, 17.35], [-8.78, 6.16, 17.35], [-10.25, 4.17, 17.44], [-7.32, 6.08, 19.34], [0.0, 8.25, 19.43], [-5.85, 4.09, 19.43], [-7.32, 2.11, 19.52], [-10.25, 4.02, 21.42], [-8.78, 6.19, 21.51], [-8.78, 2.03, 21.51], [-10.25, 0.04, 21.6], [-7.44, 1.92, 23.56], [-11.69, 4.16, 23.58], [-11.71, 8.25, 23.58], [-7.24, 6.3, 23.65], [-10.27, 8.09, 25.65], [-8.97, 2.05, 25.73], [-8.57, 6.3, 25.68], [-10.11, 4.4, 25.72], [-7.15, 6.25, 27.75], [-0.27, 7.78, 27.65], [-0.01, 4.51, 27.53], [-7.49, 2.06, 27.93], [-5.57, 1.99, 50.76], [-4.65, 7.46, 50.79], [-7.52, 7.55, 50.95], [-5.57, 6.14, 48.5], [-4.57, 3.41, 48.46], [-3.59, 0.65, 48.5], [-5.58, 1.97, 46.14], [-4.59, 7.55, 46.15], [-7.5, 7.55, 46.14], [-5.58, 6.13, 43.85], [-4.59, 3.39, 43.85], [-3.6, 0.63, 43.85], [-5.58, 1.97, 41.56], [-4.59, 7.55, 41.56], [-7.5, 7.55, 41.56], [-5.58, 6.13, 39.26], [-4.59, 3.39, 39.27], [-3.6, 0.63, 39.26], [-5.58, 1.97, 36.97], [-4.59, 7.55, 36.97], [-7.5, 7.55, 36.97], [-5.58, 6.13, 34.68], [-4.59, 3.39, 34.68], [-3.6, 0.63, 34.68], [-5.59, 1.95, 32.42], [-4.55, 7.56, 32.4], [-7.48, 7.52, 32.33], [-5.42, 6.16, 30.04], [-4.71, 3.39, 30.0], [-3.68, 0.72, 30.08], [-9.48, 4.76, 50.76], [-8.55, 1.92, 50.79], [-11.42, 2.01, 50.95], [-9.47, 0.6, 48.5], [-8.47, 6.18, 48.46], [-7.49, 3.42, 48.5], [-9.48, 4.74, 46.14], [-8.49, 2.01, 46.15], [-11.41, 2.01, 46.14], [-9.48, 0.59, 43.85], [-8.49, 6.16, 43.85], [-7.5, 3.4, 43.85], [-9.48, 4.74, 41.56], [-8.49, 2.01, 41.56], [-11.41, 2.01, 41.56], [-9.48, 0.59, 39.26], [-8.49, 6.16, 39.27], [-7.5, 3.4, 39.26], [-9.48, 4.74, 36.97], [-8.49, 2.01, 36.97], [-11.41, 2.01, 36.97], [-9.48, 0.59, 34.68], [-8.49, 6.16, 34.68], [-7.5, 3.4, 34.68], [-9.51, 4.72, 32.41], [-8.55, 1.9, 32.31], [-11.44, 2.03, 32.28], [-9.38, 0.58, 29.84], [-8.4, 6.11, 30.09], [-7.49, 3.48, 30.29], [-1.67, 7.53, 50.76], [-0.75, 4.69, 50.79], [-3.61, 4.78, 50.95], [-1.67, 3.37, 48.5], [-0.67, 0.64, 48.46], [-11.4, 6.19, 48.5], [-1.68, 7.51, 46.14], [-0.68, 4.78, 46.15], [-3.6, 4.78, 46.14], [-1.68, 3.36, 43.85], [-0.68, 0.62, 43.85], [-11.41, 6.17, 43.85], [-1.68, 7.51, 41.56], [-0.68, 4.78, 41.56], [-3.6, 4.78, 41.56], [-1.68, 3.36, 39.26], [-0.68, 0.62, 39.27], [-11.41, 6.17, 39.26], [-1.68, 7.51, 36.97], [-0.68, 4.78, 36.97], [-3.6, 4.78, 36.97], [-1.68, 3.36, 34.68], [-0.68, 0.62, 34.68], [-11.41, 6.17, 34.68], [-1.64, 7.54, 32.27], [-0.71, 4.78, 32.31], [-3.62, 4.79, 32.36], [-1.9, 3.65, 29.84], [-0.76, 0.8, 30.02], [-11.13, 5.97, 29.92]], "relaxed_positions_A": [[-1.55, 1.82, 6.65], [-6.28, 4.05, 7.41], [-0.43, 8.14, 7.46], [-1.75, 6.2, 6.82], [-4.4, 8.08, 8.97], [-2.91, 1.93, 8.93], [-2.93, 6.1, 8.98], [-4.37, 4.1, 9.17], [-1.48, 6.02, 11.02], [-5.88, 8.2, 11.15], [-5.87, 4.03, 11.15], [-1.5, 2.05, 11.18], [-4.39, 3.96, 13.11], [-2.93, 6.12, 13.2], [-2.93, 1.97, 13.2], [-4.39, 8.29, 13.29], [-1.46, 1.9, 15.19], [0.0, 4.06, 15.28], [-5.85, 8.22, 15.28], [-1.46, 6.23, 15.37], [-4.39, 8.14, 17.26], [-2.93, 2.0, 17.35], [-2.93, 6.16, 17.35], [-4.39, 4.17, 17.44], [-1.46, 6.08, 19.34], [-5.85, 8.25, 19.43], [0.0, 4.09, 19.43], [-1.46, 2.11, 19.52], [-4.39, 4.02, 21.42], [-2.93, 6.19, 21.51], [-2.93, 2.03, 21.51], [-4.39, 0.04, 21.6], [-1.41, 1.95, 23.5], [-5.93, 4.02, 23.53], [-5.86, 0.02, 23.57], [-1.49, 6.28, 23.69], [-4.38, 8.26, 25.51], [-2.79, 2.03, 25.73], [-3.14, 6.12, 25.55], [-4.46, 4.06, 25.66], [-2.08, 5.91, 27.69], [-5.54, 0.15, 27.85], [-5.71, 3.97, 27.78], [-0.93, 2.2, 27.64], [-7.4, 1.82, 6.65], [-0.42, 4.05, 7.41], [-6.29, 8.14, 7.46], [-7.6, 6.2, 6.82], [-10.25, 8.08, 8.97], [-8.76, 1.93, 8.93], [-8.78, 6.1, 8.98], [-10.23, 4.1, 9.17], [-7.33, 6.02, 11.02], [-0.02, 8.2, 11.15], [-0.01, 4.03, 11.15], [-7.36, 2.05, 11.18], [-10.25, 3.96, 13.11], [-8.78, 6.12, 13.2], [-8.78, 1.97, 13.2], [-10.25, 8.29, 13.29], [-7.32, 1.9, 15.19], [-5.85, 4.06, 15.28], [0.0, 8.22, 15.28], [-7.32, 6.23, 15.37], [-10.25, 8.14, 17.26], [-8.78, 2.0, 17.35], [-8.78, 6.16, 17.35], [-10.25, 4.17, 17.44], [-7.32, 6.08, 19.34], [0.0, 8.25, 19.43], [-5.85, 4.09, 19.43], [-7.32, 2.11, 19.52], [-10.25, 4.02, 21.42], [-8.78, 6.19, 21.51], [-8.78, 2.03, 21.51], [-10.25, 0.04, 21.6], [-7.45, 1.91, 23.56], [-11.69, 4.15, 23.59], [-11.7, 8.25, 23.6], [-7.24, 6.29, 23.64], [-10.27, 8.09, 25.65], [-8.94, 2.05, 25.77], [-8.57, 6.3, 25.68], [-10.11, 4.38, 25.71], [-7.15, 6.19, 27.75], [-0.26, 7.81, 27.69], [-0.01, 4.53, 27.53], [-7.48, 2.04, 27.97], [-5.58, 1.99, 50.69], [-4.66, 7.45, 50.72], [-7.52, 7.54, 50.88], [-5.57, 6.14, 48.43], [-4.57, 3.41, 48.4], [-3.6, 0.64, 48.43], [-5.59, 1.97, 46.08], [-4.59, 7.54, 46.08], [-7.51, 7.55, 46.08], [-5.59, 6.12, 43.78], [-4.59, 3.39, 43.79], [-3.6, 0.62, 43.78], [-5.59, 1.97, 41.49], [-4.59, 7.54, 41.49], [-7.51, 7.55, 41.49], [-5.59, 6.12, 39.2], [-4.59, 3.39, 39.2], [-3.6, 0.62, 39.2], [-5.59, 1.97, 36.9], [-4.59, 7.54, 36.91], [-7.51, 7.55, 36.9], [-5.59, 6.12, 34.61], [-4.59, 3.39, 34.61], [-3.6, 0.62, 34.61], [-5.59, 1.93, 32.38], [-4.55, 7.55, 32.36], [-7.48, 7.54, 32.33], [-5.45, 6.18, 30.03], [-4.68, 3.45, 30.06], [-3.68, 0.75, 30.07], [-9.48, 4.76, 50.69], [-8.56, 1.91, 50.72], [-11.42, 2.0, 50.88], [-9.48, 0.6, 48.43], [-8.48, 6.18, 48.4], [-7.5, 3.41, 48.43], [-9.49, 4.74, 46.08], [-8.49, 2.0, 46.08], [-11.41, 2.01, 46.08], [-9.49, 0.58, 43.78], [-8.49, 6.16, 43.79], [-7.51, 3.39, 43.78], [-9.49, 4.74, 41.49], [-8.49, 2.0, 41.49], [-11.41, 2.01, 41.49], [-9.49, 0.58, 39.2], [-8.49, 6.16, 39.2], [-7.51, 3.39, 39.2], [-9.49, 4.74, 36.9], [-8.49, 2.0, 36.91], [-11.41, 2.01, 36.9], [-9.49, 0.58, 34.61], [-8.49, 6.16, 34.61], [-7.51, 3.39, 34.61], [-9.51, 4.72, 32.38], [-8.54, 1.92, 32.31], [-11.42, 2.04, 32.27], [-9.38, 0.57, 29.9], [-8.38, 6.14, 30.13], [-7.48, 3.48, 30.32], [-1.67, 7.53, 50.69], [-0.75, 4.68, 50.72], [-3.62, 4.77, 50.88], [-1.67, 3.37, 48.43], [-0.67, 0.64, 48.4], [-11.4, 6.18, 48.43], [-1.68, 7.51, 46.08], [-0.69, 4.77, 46.08], [-3.6, 4.78, 46.08], [-1.68, 3.35, 43.78], [-0.69, 0.62, 43.79], [-11.41, 6.16, 43.78], [-1.68, 7.51, 41.49], [-0.69, 4.77, 41.49], [-3.6, 4.78, 41.49], [-1.68, 3.35, 39.2], [-0.69, 0.62, 39.2], [-11.41, 6.16, 39.2], [-1.68, 7.51, 36.9], [-0.69, 4.77, 36.91], [-3.6, 4.78, 36.9], [-1.68, 3.35, 34.61], [-0.69, 0.62, 34.61], [-11.41, 6.16, 34.61], [-1.66, 7.54, 32.24], [-0.71, 4.79, 32.28], [-3.61, 4.79, 32.34], [-1.93, 3.7, 29.8], [-0.78, 0.84, 30.06], [-11.11, 5.91, 29.91]], "largest_force_eV_per_A": 0.012}, "notes_on_the_results": {"warnings": ["In the slab of ErAuSn, the elements' potentials have shifted from the bulk's by amounts that differ by 0.32 eV, and their mean places its edges.", "r²SCAN all but closes ErAuSn's gap, so its edges are less sure."]}, "run_times": ["structure search with the learned potential PET-MAD and D3 (178 atoms): 291 s on 16 vCPUs (AMD EPYC).", "r²SCAN+rVV10 potentials and edges of a bulk crystal in our DFT code, 2 runs (3 to 4 atoms): 4 to 11 s each on 16 vCPUs (AMD EPYC).", "HSE06 band edges of a bulk crystal in our DFT code (4 atoms): 7 s on 16 vCPUs (AMD EPYC).", "HSE06 band edges of a bulk crystal in our DFT code (3 atoms): 78 s on 16 vCPUs (Intel Xeon).", "r²SCAN+rVV10 relaxation of a slab in our DFT code, 3 runs (88 to 178 atoms): 129 to 1,099 s each on 16 vCPUs (Intel Xeon).", "r²SCAN+rVV10 single point of a slab in our DFT code, 3 runs (88 to 178 atoms): 114 to 828 s each on 16 vCPUs (Intel Xeon)."]}